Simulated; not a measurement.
{"formula": "Na2LaAtO6", "space_group": "R-3", "property": "band gap", "method": {"name": "HSE06, without phonons or spin–orbit coupling, but for the values that name the coupling", "program": "dft", "known_error": "In our tests on 150 semiconductors to which it gave 1 to 4 eV, HSE06 missed the measured gap by 0.3 eV on average, and was up to about 1 eV too narrow in ionic ones."}, "notes": ["The change that spin–orbit coupling makes to the gap is from HSE06 made self-consistent with it.", "Coordinates of k are in the reciprocal axes of the conventional cell.", "The remaining notes are on the crystal's structure and ground state.", "Nearly all the compounds of At from which the hull is built are copies of like elements' compounds, so a missing competing phase is likelier than usual.", "Spin–orbit coupling, left out unless a result names it, is strong in At. In our r²SCAN tests it raised four astatides' formation energies by 0.2 eV per At atom, lowered KAtF₄'s by as much, and narrowed the astatides' gaps by up to 0.9 eV."], "structure": {"cell": {"a": 5.927, "c": 14.502}, "sites": [["Na", "6c", 0, 0, 0.2716], ["La", "3a", 0, 0, 0], ["At", "3b", 0, 0, 0.5], ["O", "18f", 0.0377, 0.2895, 0.5806]], "relaxed_in": "r²SCAN", "starting_structure": "a guess, made by putting other elements into another crystal's structure, with its cell estimated from like compounds, by learned potentials and a fit to DFT's volumes"}, "values": {"band_gap_eV": 2.77, "gap_type": "indirect", "valence_top_at": "zone-boundary point k = (0.5, 0, 0.5)", "conduction_bottom_at": "zone-boundary point k = (0, 0.5, 1)", "least_direct_gap_eV": 3.06, "least_direct_gap_at": "zone-boundary point k = (0, 0.5, 1)", "band_gap_with_spin_orbit_eV": 2.81, "least_direct_gap_with_spin_orbit_eV": 3.11}, "ground_state": {"method": "r²SCAN", "program": "dft", "energy_above_hull_meV_per_atom": 50, "band_gap_eV": 1.71, "band_gap_with_spin_orbit_eV": 1.74, "magnetic_order": "none"}, "run_times": {"this_property": ["HSE06 single point (10 atoms, 4×4×4 k-mesh): 17 s on 16 vCPUs (Intel Xeon).", "HSE06 single point with band energies (10 atoms, 3×3×3 k-mesh, bands at 2 k-points): 21 s on 16 vCPUs (Intel Xeon).", "HSE06+SOC single point with band energies (10 atoms, 3×3×3 k-mesh, bands at 2 k-points): 73 s on 16 vCPUs (Intel Xeon).", "Together these used 30 vCPU-minutes."]}}